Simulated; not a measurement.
{"formula": "Zr2AsSe6", "space_group": "C2/m", "property": "orbital make-up of the electronic states", "method": {"name": "r²SCAN+rVV10, with Löwdin's projections of the states", "program": "our DFT code", "known_error": "In our tests on 61 crystals, our DFT code and VASP agreed within 0.05 eV on a centre and 1 point on a share nine times in ten, but another choice of orbitals often changes a share by 10 to 60% of itself, and typically moves a centre by 0.1 eV, or by 0.3 for an early metal's d and 0.7 for a metal's p."}, "notes": ["Our DFT code projects the states on free atoms' orbitals, made orthogonal by Löwdin's method, and our own script averages over energy, so counts and shares are approximate.", "A shell's centre is the mean energy of the middle 80% of its filled states, over all its element's atoms, and its marks are the means around their 10% and 90% points. Its count includes its share of the bonds, so a formally empty shell has one too.", "Energies are from the Fermi level, and states are counted down to −17 eV. A shell may have gaps between its marks, so its centre is a mean and needn't be a level. Weight in a distant band can pull a mark far out, and the centre too.", "Densities of states are of both spins, and are converged to about 5%, except beside narrow peaks and in dips. Those at the Fermi level are averaged over about 0.1 eV, so beside a steep edge they take in its tail.", "The rest of the states lies in shells that aren't named, such as most elements' outer s, or in no orbital, as between the atoms. Most metals' empty p shells aren't projected on, so their neighbours' counts and shares take in part of that weight.", "These states are calculated without spin–orbit coupling, which would split Se 4p."], "structure": {"cell": {"a": 16.984, "b": 3.701, "c": 7.485, "beta": 103.37}, "sites": [["Zr", "4i", 0.3335, 0, 0.6618], ["As", "2a", 0, 0, 0], ["Se", "4i", 0.1606, 0, 0.0793], ["Se", "4i", 0.1705, 0, 0.6007], ["Se", "4i", 0.4969, 0, 0.7455]], "relaxed_in": "r²SCAN+rVV10", "starting_structure": "a guess, made by putting other elements into a known structure and scaling its cell"}, "values": {"filled_shells": {"Zr 4d": {"electrons_per_atom": 2.7, "centre_eV": null, "lower_mark_eV": null, "upper_mark_eV": -1.0}, "As 4s": {"electrons_per_atom": 1.8, "centre_eV": -10.53, "lower_mark_eV": -14.4, "upper_mark_eV": -3.4}, "As 4p": {"electrons_per_atom": 2.7, "centre_eV": null, "lower_mark_eV": null, "upper_mark_eV": -2.3}, "Se 4p": {"electrons_per_atom": 4.4, "centre_eV": -2.2, "lower_mark_eV": -4.2, "upper_mark_eV": -0.6}}, "states_at_the_fermi_level_per_eV_per_atom": 0.44, "mean_states_per_eV_per_atom_in_ranges_from_the_fermi_level": {"−1.5 to 0 eV": 0.8, "−0.3 to 0 eV": 0.47, "0 to 0.3 eV": 0.32, "0 to 1.5 eV": 0.14}, "shares_at_the_fermi_level_percent": {"Se 4p": 78, "Zr 4d": 11, "As 4s": 8, "As 4p": 1, "the rest": 2}, "states_at_the_fermi_level_per_eV_per_atom_of_its_element": {"Zr 4d": 0.21, "As 4s": 0.31, "As 4p": 0.041, "Se 4p": 0.51}}, "ground_state": {"method": "r²SCAN+rVV10", "program": "our DFT code", "energy_above_hull_meV_per_atom": 108, "magnetic_order": "none"}, "notes_on_the_results": {"notes": ["Part of Zr 4d lies far down, among the s bands, which pull its lower mark down to −9.1 eV, and can pull its centre too, which comes out at −2.82 eV, so neither is given as a value.", "Part of As 4p lies far down, among the s bands, which pull its lower mark down to −11.9 eV, and can pull its centre too, which comes out at −4.68 eV, so neither is given as a value.", "Within 1.5 eV of the Fermi level the density of states, per eV and atom and averaged over about 0.1 eV, is highest (1.00) at −1.25 eV. Unaveraged, it is under 0.002, as in a gap or a very light band, from about +0.43 to +0.88 eV."]}, "run_times": {"this_property": ["Our DFT code, r²SCAN+rVV10 single point with density of states (9 atoms, 500 k-points, 2,916-point k-mesh for the density of states): 66 s on 16 vCPUs (AMD EPYC)."]}}